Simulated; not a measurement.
{"formula": "LaVSi", "space_group": "P4/nmm", "property": "altermagnetism and spin splitting", "method": {"name": "r²SCAN", "program": "dft", "known_error": "Its classing of a given order agreed with a second analysis for all 137 antiferromagnets in our tests, so it is as sure as the calculated order and structure."}, "caution": "The crystal's structure or ground state is in some doubt; see the notes after the results.", "structure": {"origin_choice": 2, "cell": {"a": 3.926, "c": 8.496}, "sites": [["La", "2c", 0.25, 0.25, 0.3381], ["V", "2a", 0.75, 0.25, 0], ["Si", "2c", 0.25, 0.25, 0.8134]], "relaxed_in": "r²SCAN", "starting_structure": "a guess, made by putting other elements into a known structure and scaling its cell"}, "values": {"is_altermagnet": false, "largest_spin_moment_within_a_sphere_μB": 0.1}, "ground_state": {"method": "r²SCAN", "program": "dft", "energy_above_hull_meV_per_atom": 124, "magnetic_order": "antiferromagnetic", "kind_of_order_is_decided_in_this_method": false}, "notes_on_the_results": {"notes": ["In the calculated order, spins are opposed in half of the V–V pairs at 2.78 Å and in 3/4 of the La–V pairs at 3.48 Å. The real crystal's pattern can be another.", "It isn't an altermagnet, since a translation takes one spin's atoms to the other's, which makes the two spins' bands the same at every k-point. None of the orders that were searched is one.", "The remaining notes are on the crystal's structure and ground state.", "The magnetic order is undecided, since the lowest states are too close to rank with confidence. DFT often gives a metal weak moments that the real one lacks, so this one's may not be real.", "In its magnetic order, a distortion strains the crystal by up to 0.2%, which is averaged out in the structure that is given."]}}